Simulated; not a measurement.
{"series": "Adsorption of the hydrides of Si, P, S and Cl on β-Si₃N₄(0001) with 6.0 OH and 6.0 NH per nm², beyond DFT", "what_changes": "the element", "about": "These values are gathered from the members' own records, and the series may have further members that aren't given here. A pair of members is compared in the methods that have both. The methods disagree on it if two put it in opposite orders, each by more than any stated margin, and it's otherwise too close to tell if one is within that margin. Signs are counted likewise. A percentage is null where the mean size is within the margin. Agreement between methods doesn't show that they're right.", "quantities": [{"quantity": "adsorption energy, in eV", "methods_and_checks": ["Plane-wave PAW DFT, with one adsorbate in a periodic slab's cell. A learned potential proposed the poses, r²SCAN+rVV10 relaxed the best, and the other functionals took its lowest structure, which they relaxed again on metals and left as it was elsewhere, so another form may be lower in them. Each value is for the lowest structure found in which the adsorbate stays whole, counted from the clean slab and the free adsorbate, and is negative for binding. A member that reacted in every start, or in effect in its lowest structure, is missing. Reactions weren't searched for and no barrier was calculated, so a member with no remark on a lower product may be only metastable too. Members can also differ in their cell, as each one's coverage shows, and unlike surfaces in their slab's thickness and in how fully they're ended. The methods beyond DFT are single points on r²SCAN+rVV10's structures. The RPA takes the whole slab and PBEsol's orbitals, and rSE adds renormalised single excitations. A CCSD(T)-corrected value is RPA+rSE's on the slab, or failing that r²SCAN+rVV10's, plus CCSD(T)'s difference from it on a capped cluster."], "members": [{"member": "SiH4", "note": "0.7 per nm²; no bond to the surface; counted from a metastable form of the clean slab; in r²SCAN+rVV10 its class is unchecked against measurements; in CCSD(T) its class is unchecked against measurements", "CCSD(T)-corrected": -0.24, "RPA+rSE": -0.26, "RPA": -0.17, "r²SCAN+rVV10": -0.28, "rev-vdW-DF2": -0.23, "RPBE-D3": -0.26, "HSE06-D3": -0.33, "ωB97M-V": -0.32}, {"member": "H2S", "note": "0.7 per nm²; hydrogen-bonded; counted from a metastable form of the clean slab; in r²SCAN+rVV10 its class is unchecked against measurements; in CCSD(T) its class is unchecked against measurements", "CCSD(T)-corrected": -0.3, "RPA+rSE": -0.3, "RPA": -0.23, "r²SCAN+rVV10": -0.33, "rev-vdW-DF2": -0.3, "RPBE-D3": -0.32, "HSE06-D3": -0.37, "ωB97M-V": -0.32}, {"member": "HCl", "note": "0.7 per nm²; hydrogen-bonded; counted from a metastable form of the clean slab; in r²SCAN+rVV10 its class is unchecked against measurements; in CCSD(T) its class is unchecked against measurements", "CCSD(T)-corrected": -0.25, "RPA+rSE": -0.26, "RPA": -0.19, "r²SCAN+rVV10": -0.36, "rev-vdW-DF2": -0.33, "RPBE-D3": -0.29, "HSE06-D3": -0.36, "ωB97M-V": -0.28}], "agreement": {"margin": 0.05, "all methods": {"on_each_member's_sign": {"agree": 3, "disagree": 0}, "on_each_pair's_order": {"agree": 0, "disagree": 0, "too_close_to_tell": 3}}, "RPA+rSE against CCSD(T)-corrected": {"on_each_member's_sign": {"agree": 3, "disagree": 0}, "on_each_pair's_order": {"agree": 0, "disagree": 0, "too_close_to_tell": 3}, "mean_difference": -0.01, "mean_absolute_difference_as_percent_of_the_mean_size": 3.8, "mean_absolute_difference_in_changes_between_members_as_percent_of_their_mean_size": null}, "RPA against CCSD(T)-corrected": {"on_each_member's_sign": {"agree": 3, "disagree": 0}, "on_each_pair's_order": {"agree": 1, "disagree": 0, "too_close_to_tell": 2}, "mean_difference": 0.0667, "mean_absolute_difference_as_percent_of_the_mean_size": 25.3, "mean_absolute_difference_in_changes_between_members_as_percent_of_their_mean_size": null}, "r²SCAN+rVV10 against CCSD(T)-corrected": {"on_each_member's_sign": {"agree": 3, "disagree": 0}, "on_each_pair's_order": {"agree": 0, "disagree": 0, "too_close_to_tell": 3}, "mean_difference": -0.06, "mean_absolute_difference_as_percent_of_the_mean_size": 22.8, "mean_absolute_difference_in_changes_between_members_as_percent_of_their_mean_size": null}, "rev-vdW-DF2 against CCSD(T)-corrected": {"on_each_member's_sign": {"agree": 3, "disagree": 0}, "on_each_pair's_order": {"agree": 1, "disagree": 0, "too_close_to_tell": 2}, "mean_difference": -0.0233, "mean_absolute_difference_as_percent_of_the_mean_size": 11.4, "mean_absolute_difference_in_changes_between_members_as_percent_of_their_mean_size": null}, "RPBE-D3 against CCSD(T)-corrected": {"on_each_member's_sign": {"agree": 3, "disagree": 0}, "on_each_pair's_order": {"agree": 1, "disagree": 0, "too_close_to_tell": 2}, "mean_difference": -0.0267, "mean_absolute_difference_as_percent_of_the_mean_size": 10.1, "mean_absolute_difference_in_changes_between_members_as_percent_of_their_mean_size": null}, "HSE06-D3 against CCSD(T)-corrected": {"on_each_member's_sign": {"agree": 3, "disagree": 0}, "on_each_pair's_order": {"agree": 0, "disagree": 0, "too_close_to_tell": 3}, "mean_difference": -0.09, "mean_absolute_difference_as_percent_of_the_mean_size": 34.2, "mean_absolute_difference_in_changes_between_members_as_percent_of_their_mean_size": null}, "ωB97M-V against CCSD(T)-corrected": {"on_each_member's_sign": {"agree": 3, "disagree": 0}, "on_each_pair's_order": {"agree": 0, "disagree": 0, "too_close_to_tell": 3}, "mean_difference": -0.0433, "mean_absolute_difference_as_percent_of_the_mean_size": 16.5, "mean_absolute_difference_in_changes_between_members_as_percent_of_their_mean_size": null}}}]}